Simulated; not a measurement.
{"material": "C2/m Ta₂Te₃(20-1) on F-43m BeTe(110)", "family": "metals on semiconductors and insulators", "design": {"substrate": "BeTe", "film": "Ta2Te3", "fit": 1}, "method": "One abrupt interface between two stoichiometric slabs in vacuum, at 0 K, with the film strained to the substrate. Indices are on the axes of each space group's standard setting. Each crystal was relaxed beforehand in r²SCAN+rVV10 in VASP. The learned potential PET-MAD ranked its faces and endings, and with D3 chose the arrangement, and but for magnetic metals and some other magnets set the film's thinning and inner displacements and each slab's far face, which DFT holds as they are. r²SCAN+rVV10 in our DFT code (PAW, 480 eV, dipole correction) relaxed up to 6 Å on each side of the interface, and the same atoms of each slab alone, for up to three pairs of endings. The values are those of the pair with the highest work of separation less the cost of its two cuts, which is the potential's less what the bare slabs gain in DFT. Band edges are those of the unstrained bulk crystals in HSE06, plus any spin–orbit shift from r²SCAN in VASP, lined up by the atoms' potentials in each slab's middle, and followed to the interface along any field there.", "check_against_measurements": {"summary": "The barriers were compared with published measurements on 249 pairs, whatever face was measured and with a pair's two barriers related by its measured gap, and were 0.45 eV off for electrons and 0.53 for holes (root mean square), with the largest misses on wide gaps. Their differences between two substrates under one metal beat predicting none, though for electrons only narrowly without the gaps of over 5 eV, but those between two metals on one substrate didn't: they were 0.44 eV off against 0.38, though 70% of those measured at 0.2 eV or more had the right sign. The works were compared with those of 62 pairs, mostly from liquid drops on ceramics or glass and then raised by 28% (the median by which the solid metals' calculated surface energies exceed their liquids' measured surface tensions), and were 0.76 J/m² too high on average, most of all on nitrides, SiC and diamond, and their differences were worse than predicting none (1.04 against 0.54 J/m²). The dipole is unchecked. Where two metals' barriers were calculated to differ by 0.65 eV or more, the measured difference was typically a third of that, so a ranking of metals is the calculation's, and may not hold in real contacts. The 25 electron barriers that were calculated at 0.6 eV or less, with 1.5 eV or more for holes, were 0.5 eV too low on average. About a fifth of the library was added after this comparison: most of its magnets, ordered alloys and semimetals, every crystal of over 24 atoms, and those with Pr, Nd or a noble gas. Eleven electron barriers with those metals, seven of them Cr's, were then 0.77 eV off, or 0.43 without Cr on BN, which was 2.2 eV too low. Three more were stopped unfinished.", "properties": {"electron barrier": {"bar": "missed, with an error in a change of substrate of 0.63 eV, against a bar of 0.40 and 1.31 for predicting no change", "least_change_taken_as_resolved": "0.65 eV"}, "hole barrier": {"bar": "missed, with an error in a change of substrate of 0.80 eV, against a bar of 0.40 and 1.71 for predicting no change", "least_change_taken_as_resolved": "0.8 eV"}}, "failed": {"a barrier's change between two metals on one substrate": "an error of 0.44 eV, against a bar of 0.40 and 0.38 for predicting no change", "work of separation": "an error in a change of 1.04 J/m², against a bar of 0.45 and 0.54 for predicting no change"}}, "known_limit": "Against measurements of liquid metals on crystals with a gap, this method's works of separation did worse than predicting no change. They are those of ideal, clean faces, and can be many times the measured ones, above all on diamond, SiC and nitrides. Our DFT code often warns that a k-mesh, which is shifted off Γ, lacks the crystal's symmetry. For 107 bulk crystals with that warning, the HSE06 gaps were within 0.1 eV of VASP's. Its effect on the slabs is untested.", "warnings": ["Nothing tests how far the two crystals would react in time, or whether this interface could be grown. Other faces, endings or oxygen contents can give very different values."], "substrate": {"formula": "BeTe", "space_group": "F-43m", "lattice_lengths_A": [5.645, 5.645, 5.645], "face": "(110)", "cells_in_the_ending": 1, "outer_planes_before_relaxing": "BeTe, BeTe at 2.0 Å", "on_the_relaxed_bare_face": "each element's outermost atom lies at a depth of 0.0 Å for Te and 0.6 Å for Be", "hse06_gap_eV": 2.38, "r2scan_rvv10_gap_without_spin_orbit_coupling_eV": 2.3, "spin_orbit_coupling_included": true, "bare_ionisation_energy_eV": 5.42, "bare_electron_affinity_eV": 3.03}, "film": {"formula": "Ta2Te3", "space_group": "C2/m", "lattice_lengths_A": [14.65, 3.519, 12.299], "face": "(20-1)", "cells_in_the_ending": 1, "outer_planes_before_relaxing": "Te, Te₂ at 0.8 Å, Ta at 1.9 Å, Ta at 2.3 Å", "on_the_relaxed_bare_face": "each element's outermost atom lies at a depth of 0.0 Å for Te and 2.1 Å for Ta", "note": "The lattice lengths are the unstrained crystal's, and the bare levels the strained film's.", "bare_work_function_eV": 4.75}, "fit": "4 cells of Ta₂Te₃(20-1) on 6 of BeTe(110), with [010] along [1-1-2], in 135.2 Å² and 200 atoms; the film is strained by −1.8% and −4.8% in the plane and +3.3% along its normal", "values": {"electron_barrier_eV": 1.63, "hole_barrier_eV": 0.76, "work_of_separation_J_per_m2": 0.21, "shortest_distance_across_A": 3.7, "interface_dipole_eV": 0.09}, "standard_errors": {}, "definitions": {"electron_barrier_eV": "The substrate's conduction edge less the Fermi level.", "hole_barrier_eV": "The Fermi level less the substrate's valence edge.", "work_of_separation_J_per_m2": "The energy to part the interface into two relaxed slabs, with the film still strained.", "shortest_distance_across_A": "The shortest distance between an atom of the substrate and one of the film.", "interface_dipole_eV": "How far joining raises the film's levels against the substrate's, from where a common vacuum level puts them."}, "search": ["the learned potential PET-MAD, with D3's dispersion, relaxed 32 placings, and has a work of separation of 0.23 J/m² for this one", "BeTe ends, before relaxing and in one cell of its face, in BeTe, BeTe at 2.0 Å", "Ta₂Te₃ ends, before relaxing and in one cell of its face, in Te, Te₂ at 0.8 Å, Ta at 1.9 Å, Ta at 2.3 Å"], "other_endings": [], "bonding": "shortest distance across 3.70 Å (Te–Te, the film's atom first); contacts within 1.17 times their covalent radii and 0.7 Å of both atoms' shortest: none", "structure": {"cell_A": [[3.992, 5.645, 0.0], [-15.966, 11.29, 0.0], [0.0, 0.0, 48.0]], "symbols": "Be Te Be Te Be Te Be Te Be Te Be Te Be Te Be Te Be Te Be Te Be Te Be Te Be Te Be Te Be Te Be Te Be Te Be Te Be Te Be Te Be Te Be Te Be Te Be Te Be Te Be Te Be Te Be Te Be Te Be Te Be Te Be Te Be Te Be Te Be Te Be Te Be Te Be Te Be Te Be Te Be Te Be Te Be Te Be Te Be Te Be Te Be Te Be Te Be Te Be Te Be Te Be Te Be Te Be Te Be Te Be Te Be Te Be Te Be Te Be Te Te Te Te Ta Ta Ta Ta Te Te Te Te Te Te Ta Ta Ta Ta Te Te Te Te Te Te Ta Ta Ta Ta Te Te Te Te Te Te Ta Ta Ta Ta Te Te Te Te Te Te Ta Ta Ta Ta Te Te Te Te Te Te Ta Ta Ta Ta Te Te Te Te Te Te Ta Ta Ta Ta Te Te Te Te Te Te Ta Ta Ta Ta Te Te Te", "substrate_atoms": 120, "positions_from_the_learned_potential_A": [[-9.97, 13.7, 7.69], [-11.97, 12.59, 7.05], [-11.97, 11.3, 9.13], [-13.97, 9.88, 9.21], [-9.98, 14.1, 11.21], [-11.97, 12.69, 11.18], [-11.97, 11.29, 13.18], [-13.97, 9.88, 13.18], [-9.98, 14.11, 15.17], [-11.97, 12.7, 15.17], [-11.97, 11.29, 17.17], [-13.97, 9.88, 17.17], [-9.98, 14.11, 19.16], [-11.97, 12.7, 19.16], [-11.99, 11.28, 21.13], [-9.99, 15.51, 21.15], [-9.99, 14.09, 23.14], [-12.0, 12.69, 23.14], [-11.99, 10.87, 24.67], [-9.98, 15.35, 25.2], [-5.98, 8.06, 7.69], [-7.98, 6.95, 7.05], [-7.98, 5.66, 9.13], [-5.98, 9.88, 9.21], [-5.99, 8.46, 11.21], [-7.98, 7.04, 11.18], [-7.98, 5.64, 13.18], [-5.99, 9.88, 13.18], [-5.99, 8.47, 15.17], [-7.98, 7.06, 15.17], [-7.98, 5.64, 17.17], [-5.99, 9.88, 17.17], [-5.99, 8.47, 19.16], [-7.98, 7.06, 19.16], [-4.0, 11.28, 21.13], [-5.99, 9.87, 21.15], [-6.0, 8.48, 23.18], [-8.0, 7.06, 23.13], [-4.01, 10.89, 24.65], [-6.02, 9.79, 25.24], [-9.97, 8.06, 7.69], [-7.98, 12.59, 7.05], [-7.98, 11.3, 9.13], [-9.98, 9.88, 9.21], [-9.98, 8.46, 11.21], [-7.98, 12.69, 11.18], [-7.98, 11.29, 13.18], [-9.98, 9.88, 13.18], [-9.98, 8.47, 15.17], [-7.98, 12.7, 15.17], [-7.98, 11.29, 17.17], [-9.98, 9.88, 17.17], [-9.98, 8.47, 19.16], [-7.98, 12.7, 19.16], [-7.99, 11.28, 21.13], [-9.99, 9.87, 21.17], [-9.99, 8.48, 23.21], [-7.99, 12.7, 23.12], [-8.02, 10.89, 24.65], [-9.99, 9.76, 25.31], [-1.99, 8.06, 7.69], [-3.99, 6.95, 7.05], [-3.99, 5.66, 9.13], [-5.98, 4.24, 9.21], [-1.99, 8.46, 11.21], [-3.99, 7.04, 11.18], [-3.99, 5.64, 13.18], [-5.99, 4.23, 13.18], [-2.0, 8.47, 15.17], [-3.99, 7.06, 15.17], [-3.99, 5.64, 17.17], [-5.99, 4.23, 17.17], [-2.0, 8.47, 19.16], [-3.99, 7.06, 19.16], [-4.0, 5.64, 21.14], [-2.0, 9.87, 21.15], [-2.01, 8.48, 23.18], [-4.0, 7.06, 23.13], [-4.0, 5.26, 24.66], [-2.01, 9.77, 25.24], [-13.97, 13.7, 7.69], [0.01, 1.3, 7.05], [0.0, 0.01, 9.13], [2.0, 4.24, 9.21], [-13.97, 14.1, 11.21], [0.0, 1.4, 11.18], [0.0, 0.0, 13.18], [2.0, 4.23, 13.18], [2.0, 2.82, 15.17], [0.0, 1.41, 15.17], [-15.97, 11.29, 17.17], [2.0, 4.23, 17.17], [2.0, 2.82, 19.16], [-0.0, 1.41, 19.16], [3.98, 5.64, 21.14], [1.99, 4.22, 21.16], [1.98, 2.83, 23.2], [-0.01, 1.42, 23.15], [-11.97, 16.52, 24.66], [1.96, 4.17, 25.25], [-1.99, 2.41, 7.69], [0.01, 6.95, 7.05], [0.0, 5.66, 9.13], [-1.99, 4.24, 9.21], [-1.99, 2.81, 11.21], [0.0, 7.04, 11.18], [-0.0, 5.64, 13.18], [-2.0, 4.23, 13.18], [-2.0, 2.82, 15.17], [0.0, 7.06, 15.17], [0.0, 5.64, 17.17], [-2.0, 4.23, 17.17], [-2.0, 2.82, 19.16], [0.0, 7.06, 19.16], [-0.0, 5.64, 21.14], [-2.0, 4.22, 21.17], [-2.0, 2.84, 23.22], [-0.01, 7.07, 23.13], [-0.04, 5.27, 24.66], [-2.02, 4.15, 25.3], [-6.95, 11.56, 40.95], [-12.53, 9.15, 40.16], [-7.19, 5.37, 40.13], [-9.24, 6.83, 38.91], [-8.2, 12.45, 38.6], [-5.52, 4.2, 38.21], [-4.49, 9.81, 37.94], [-6.54, 11.27, 36.71], [-12.17, 8.9, 36.65], [-6.79, 5.09, 35.91], [-10.26, 7.51, 33.37], [-4.86, 3.71, 32.63], [-4.51, 9.81, 32.57], [-6.57, 11.26, 31.34], [-11.51, 8.4, 31.06], [-2.83, 8.63, 30.7], [-7.8, 5.78, 30.37], [-9.86, 7.24, 29.14], [-9.5, 13.33, 29.12], [-4.09, 9.49, 28.39], [0.03, 4.51, 40.95], [-1.56, 7.74, 40.16], [-12.18, 15.25, 40.13], [1.73, 5.42, 38.91], [-1.22, 5.39, 38.6], [-10.51, 14.08, 38.21], [-13.47, 14.05, 37.94], [0.45, 4.21, 36.71], [-1.2, 7.49, 36.65], [-11.78, 14.97, 35.91], [0.72, 6.1, 33.37], [-9.85, 13.58, 32.64], [-13.49, 14.04, 32.6], [0.42, 4.2, 31.35], [-0.54, 6.99, 31.06], [-11.82, 12.85, 30.72], [-12.8, 15.64, 30.4], [1.12, 5.82, 29.14], [-2.51, 6.28, 29.11], [-13.04, 13.72, 28.38], [-8.95, 8.74, 40.95], [-10.54, 11.98, 40.16], [-5.19, 8.19, 40.13], [-7.25, 9.65, 38.91], [-10.2, 9.62, 38.6], [-3.53, 7.02, 38.21], [-6.48, 6.99, 37.94], [-8.53, 8.44, 36.71], [-10.18, 11.72, 36.65], [-4.79, 7.91, 35.91], [-8.26, 10.33, 33.37], [-2.87, 6.53, 32.63], [-6.51, 6.98, 32.57], [-8.56, 8.43, 31.34], [-9.52, 11.23, 31.06], [-4.85, 5.8, 30.67], [-5.81, 8.59, 30.38], [-7.86, 10.05, 29.14], [-11.5, 10.51, 29.12], [-6.1, 6.7, 28.33], [-1.96, 1.68, 40.95], [-3.55, 4.92, 40.16], [-14.17, 12.43, 40.13], [-0.26, 2.6, 38.91], [-3.21, 2.57, 38.6], [-12.51, 11.25, 38.21], [-15.46, 11.22, 37.94], [-1.55, 1.39, 36.71], [-3.19, 4.67, 36.65], [-13.77, 12.15, 35.91], [-1.27, 3.28, 33.37], [-11.85, 10.75, 32.64], [-15.49, 11.22, 32.58], [-1.58, 1.38, 31.35], [-2.53, 4.18, 31.06], [-13.82, 10.04, 30.69], [-14.78, 12.85, 30.41], [-0.86, 3.0, 29.16], [-4.49, 3.44, 29.11], [-15.11, 10.96, 28.39]], "relaxed_positions_A": [[-9.97, 13.7, 7.69], [-11.97, 12.59, 7.05], [-11.97, 11.3, 9.13], [-13.97, 9.88, 9.21], [-9.98, 14.1, 11.21], [-11.97, 12.69, 11.18], [-11.97, 11.29, 13.18], [-13.97, 9.88, 13.18], [-9.98, 14.11, 15.17], [-11.97, 12.7, 15.17], [-11.97, 11.29, 17.17], [-13.97, 9.88, 17.17], [-9.98, 14.11, 19.16], [-11.97, 12.7, 19.16], [-11.98, 11.29, 21.14], [-9.98, 15.52, 21.15], [-9.97, 14.11, 23.16], [-11.97, 12.71, 23.14], [-11.96, 10.9, 24.68], [-9.96, 15.38, 25.23], [-5.98, 8.06, 7.69], [-7.98, 6.95, 7.05], [-7.98, 5.66, 9.13], [-5.98, 9.88, 9.21], [-5.99, 8.46, 11.21], [-7.98, 7.04, 11.18], [-7.98, 5.64, 13.18], [-5.99, 9.88, 13.18], [-5.99, 8.47, 15.17], [-7.98, 7.06, 15.17], [-7.98, 5.64, 17.17], [-5.99, 9.88, 17.17], [-5.99, 8.47, 19.16], [-7.98, 7.06, 19.16], [-3.99, 11.29, 21.14], [-5.99, 9.87, 21.16], [-5.99, 8.48, 23.18], [-7.98, 7.07, 23.14], [-3.99, 10.91, 24.67], [-6.01, 9.79, 25.25], [-9.97, 8.06, 7.69], [-7.98, 12.59, 7.05], [-7.98, 11.3, 9.13], [-9.98, 9.88, 9.21], [-9.98, 8.46, 11.21], [-7.98, 12.69, 11.18], [-7.98, 11.29, 13.18], [-9.98, 9.88, 13.18], [-9.98, 8.47, 15.17], [-7.98, 12.7, 15.17], [-7.98, 11.29, 17.17], [-9.98, 9.88, 17.17], [-9.98, 8.47, 19.16], [-7.98, 12.7, 19.16], [-7.98, 11.28, 21.13], [-9.98, 9.87, 21.17], [-9.98, 8.49, 23.21], [-7.98, 12.71, 23.12], [-8.0, 10.92, 24.67], [-9.97, 9.77, 25.31], [-1.99, 8.06, 7.69], [-3.99, 6.95, 7.05], [-3.99, 5.66, 9.13], [-5.98, 4.24, 9.21], [-1.99, 8.46, 11.21], [-3.99, 7.04, 11.18], [-3.99, 5.64, 13.18], [-5.99, 4.23, 13.18], [-2.0, 8.47, 15.17], [-3.99, 7.06, 15.17], [-3.99, 5.64, 17.17], [-5.99, 4.23, 17.17], [-2.0, 8.47, 19.16], [-3.99, 7.06, 19.16], [-3.99, 5.64, 21.14], [-2.0, 9.88, 21.16], [-2.0, 8.49, 23.18], [-3.99, 7.07, 23.14], [-3.99, 5.28, 24.68], [-1.99, 9.77, 25.26], [-13.97, 13.7, 7.69], [0.01, 1.3, 7.05], [0.0, 0.01, 9.13], [2.0, 4.24, 9.21], [-13.97, 14.1, 11.21], [0.0, 1.4, 11.18], [0.0, 0.0, 13.18], [2.0, 4.23, 13.18], [2.0, 2.82, 15.17], [0.0, 1.41, 15.17], [-15.97, 11.29, 17.17], [2.0, 4.23, 17.17], [2.0, 2.82, 19.16], [0.0, 1.41, 19.16], [3.99, 5.65, 21.14], [2.0, 4.23, 21.16], [2.0, 2.84, 23.19], [0.01, 1.43, 23.15], [-11.95, 16.56, 24.68], [1.98, 4.18, 25.25], [-1.99, 2.41, 7.69], [0.01, 6.95, 7.05], [0.0, 5.66, 9.13], [-1.99, 4.24, 9.21], [-1.99, 2.81, 11.21], [0.0, 7.04, 11.18], [0.0, 5.64, 13.18], [-2.0, 4.23, 13.18], [-2.0, 2.82, 15.17], [0.0, 7.06, 15.17], [0.0, 5.64, 17.17], [-2.0, 4.23, 17.17], [-2.0, 2.82, 19.16], [0.0, 7.06, 19.16], [0.0, 5.64, 21.14], [-2.0, 4.23, 21.17], [-1.99, 2.85, 23.22], [-0.0, 7.09, 23.13], [-0.02, 5.3, 24.67], [-2.0, 4.15, 25.3], [-6.91, 11.53, 41.0], [-12.49, 9.13, 40.21], [-7.14, 5.34, 40.18], [-9.2, 6.8, 38.96], [-8.16, 12.42, 38.65], [-5.48, 4.17, 38.26], [-4.44, 9.79, 37.98], [-6.5, 11.24, 36.76], [-12.13, 8.87, 36.7], [-6.75, 5.06, 35.95], [-10.21, 7.48, 33.42], [-4.83, 3.69, 32.69], [-4.52, 9.82, 32.69], [-6.58, 11.27, 31.32], [-11.47, 8.37, 31.13], [-2.86, 8.64, 30.78], [-7.76, 5.77, 30.53], [-9.84, 7.21, 29.15], [-9.5, 13.33, 29.22], [-4.11, 9.51, 28.5], [0.07, 4.48, 41.0], [-1.51, 7.72, 40.21], [-12.13, 15.22, 40.18], [1.77, 5.39, 38.96], [-1.18, 5.36, 38.65], [-10.47, 14.05, 38.26], [-13.43, 14.02, 37.98], [0.49, 4.18, 36.76], [-1.15, 7.46, 36.7], [-11.74, 14.94, 35.95], [0.76, 6.07, 33.42], [-9.82, 13.56, 32.7], [-13.5, 14.05, 32.72], [0.4, 4.21, 31.33], [-0.49, 6.96, 31.13], [-11.84, 12.87, 30.8], [-12.77, 15.62, 30.55], [1.15, 5.8, 29.15], [-2.51, 6.28, 29.21], [-13.08, 13.73, 28.5], [-8.91, 8.71, 41.0], [-10.49, 11.95, 40.21], [-5.15, 8.17, 40.18], [-7.21, 9.63, 38.96], [-10.16, 9.6, 38.65], [-3.49, 6.99, 38.26], [-6.44, 6.96, 37.98], [-8.49, 8.42, 36.76], [-10.13, 11.69, 36.7], [-4.75, 7.89, 35.95], [-8.22, 10.31, 33.42], [-2.84, 6.5, 32.69], [-6.52, 6.99, 32.69], [-8.58, 8.45, 31.32], [-9.48, 11.19, 31.13], [-4.86, 5.82, 30.76], [-5.78, 8.58, 30.54], [-7.84, 10.04, 29.15], [-11.51, 10.51, 29.22], [-6.11, 6.72, 28.46], [-1.92, 1.66, 41.0], [-3.51, 4.89, 40.21], [-14.13, 12.4, 40.18], [-0.22, 2.57, 38.96], [-3.17, 2.54, 38.65], [-12.47, 11.23, 38.26], [-15.42, 11.2, 37.98], [-1.51, 1.36, 36.76], [-3.15, 4.64, 36.7], [-13.73, 12.12, 35.95], [-1.23, 3.25, 33.42], [-11.82, 10.73, 32.7], [-15.5, 11.22, 32.71], [-1.6, 1.39, 31.33], [-2.49, 4.14, 31.12], [-13.84, 10.04, 30.78], [-14.75, 12.82, 30.57], [-0.84, 2.98, 29.16], [-4.5, 3.45, 29.21], [-15.13, 10.97, 28.51]], "largest_force_eV_per_A": 0.025}, "run_times": ["structure search with the learned potential PET-MAD and D3 (200 atoms): 442 s on 16 vCPUs (AMD EPYC).", "r²SCAN+rVV10 potentials and edges of a bulk crystal in our DFT code (2 atoms): 4 s on 16 vCPUs (AMD EPYC).", "HSE06 band edges of a bulk crystal in our DFT code (2 atoms): 6 s on 16 vCPUs (Intel Xeon).", "r²SCAN+rVV10 relaxation of a slab in our DFT code, 3 runs (80 to 200 atoms): 100 to 1,376 s each on 16 vCPUs (AMD EPYC, Intel Xeon).", "r²SCAN+rVV10 single point of a slab in our DFT code (200 atoms): 240 s on 60 vCPUs (AMD EPYC).", "r²SCAN+rVV10 single point of a slab in our DFT code, 2 runs (80 to 120 atoms): 165 to 323 s each on 16 vCPUs (Intel Xeon)."]}